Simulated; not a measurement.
{"formula": "Y3ONTe2", "space_group": "Pnma", "property": "orbital make-up of the electronic states", "method": {"name": "r²SCAN, with Löwdin's projections of the states", "program": "our DFT code", "known_error": "In our tests on 61 crystals, our DFT code and VASP agreed within 0.05 eV on a centre and 1 point on a share nine times in ten, but another choice of orbitals often changes a share by 10 to 60% of itself, and typically moves a centre by 0.1 eV, or by 0.3 for an early metal's d and 0.7 for a metal's p."}, "notes": ["Our DFT code projects the states on free atoms' orbitals, made orthogonal by Löwdin's method, and our own script averages over energy, so counts and shares are approximate.", "A shell's centre is the mean energy of the middle 80% of its filled states, over all its element's atoms, and its marks are the means around their 10% and 90% points. Its count includes its share of the bonds, so a formally empty shell has one too.", "What a shell has below the lowest energy that is counted, as in the 2s bands of N, O and F, is left out, so its count can be short.", "Energies are from the valence-band top, and states are counted down to −12 eV, or −17 for Te 5s. A shell may have gaps between its marks, so its centre is a mean and needn't be a level. Weight in a distant band can pull a mark far out, and the centre too.", "The shares of the highest filled and the lowest empty state are means over any states that are degenerate with them. Those within 0.3 eV can differ, since a flatter band nearby can outweigh that state.", "The rest of the states lies in shells that aren't named, such as most elements' outer s, or in no orbital, as between the atoms. Most metals' empty p shells aren't projected on, so their neighbours' counts and shares take in part of that weight.", "The d shell of Y is wide enough to take in part of the neighbours' states, so its weight in the filled states can be too high.", "These states are calculated without spin–orbit coupling, which would split Te 5p.", "The remaining notes are on the crystal's structure and ground state.", "The gap in r²SCAN is typically 20 to 30% too narrow, by our tests."], "structure": {"cell": {"a": 13.313, "b": 4.056, "c": 12.116}, "sites": [["Y", "4c", 0.0199, 0.25, 0.1193], ["Y", "4c", 0.1881, 0.25, 0.853], ["Y", "4c", 0.395, 0.25, 0.1164], ["O", "4c", 0.04, 0.25, 0.9336], ["N", "4c", 0.3688, 0.25, 0.2902], ["Te", "4c", 0.2718, 0.25, 0.5724], ["Te", "4c", 0.4328, 0.25, 0.8491]], "relaxed_in": "r²SCAN", "starting_structure": "a guess, made by putting other elements into another crystal's structure, and relaxing or resizing it with learned potentials"}, "values": {"filled_shells": {"Y 4d": {"electrons_per_atom": 1.6, "centre_eV": -2.83, "lower_mark_eV": -6.8, "upper_mark_eV": -1.3}, "O 2p": {"electrons_per_atom": 4.9, "centre_eV": -3.93, "lower_mark_eV": -4.8, "upper_mark_eV": -2.3}, "N 2p": {"electrons_per_atom": 4.1, "centre_eV": -1.94, "lower_mark_eV": -3.2, "upper_mark_eV": -0.9}, "Te 5s": {"electrons_per_atom": 1.7, "centre_eV": -10.58, "lower_mark_eV": -10.9, "upper_mark_eV": -9.7}, "Te 5p": {"electrons_per_atom": 4.7, "centre_eV": -2.1, "lower_mark_eV": -3.5, "upper_mark_eV": -0.7}}, "shares_within_0.3_eV_of_the_valence_band_top_percent": {"Te 5p": 83, "Y 4d": 7, "N 2p": 6, "O 2p": 1, "the rest": 2}, "shares_within_0.3_eV_of_the_conduction_band_bottom_percent": {"Y 4d": 81, "Te 5p": 9, "O 2p": 1, "N 2p": 1, "the rest": 7}, "shares_of_the_highest_filled_state_percent": {"Te 5p": 89, "Y 4d": 5, "N 2p": 3, "O 2p": 1, "the rest": 1}, "shares_of_the_lowest_empty_state_percent": {"Y 4d": 84, "Te 5p": 7, "N 2p": 1, "O 2p": 1, "the rest": 8}}, "ground_state": {"method": "r²SCAN", "program": "our DFT code", "energy_above_hull_meV_per_atom": 0, "magnetic_order": "none"}, "run_times": {"this_property": ["Our DFT code, r²SCAN single point with density of states (28 atoms, 54 k-points, 350-point k-mesh for the density of states): 96 s on 16 vCPUs (AMD EPYC)."]}}